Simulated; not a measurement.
{"title": "Ga dissolved in ordered TiTaN₂", "series": ["Ga in conducting nitrides, between the sites", "Ga in conducting nitrides, on a metal's site", "Ga in conducting nitrides, on a non-metal's site", "Guests in ordered TiTaN₂, between the sites", "Guests in ordered TiTaN₂, on the N site", "Guests in ordered TiTaN₂, on the Ta site", "Guests in ordered TiTaN₂, on the Ti site"], "method": "Plane-wave PAW DFT in our DFT code, in a neutral periodic cell of the ideal crystal, of fixed size, at 0 K, with no zero-point energy or spin–orbit coupling. The learned potential PET-OMat-S 1.0 proposed starting structures, and gives none of the values. r²SCAN relaxed them with quicker settings: a 2×2×2 k-mesh, a smearing of 0.2 eV, coarser grids, larger cores for a host's late metals, and plane waves that fade out around 390 eV. r²SCAN's energies are single points at those structures, on a 6×6×6 mesh (interpolated from a coarser one) with that cutoff at 510 eV and a search for lower electronic and magnetic states, and are extrapolated from a smearing of 0.1 eV to none. PBEsol, RPBE and optB86b-vdW gave single points on the coarse mesh, with spin only where r²SCAN has moments and with those structures stretched to each one's own lattice, and take r²SCAN's correction for the mesh. Tantalum has 13 valence electrons.", "definitions": "A solution energy is that of putting one guest atom in the crystal, and is positive where that costs energy. The guest comes from orthorhombic (α) Ga. A removed host atom joins its own pure element (hexagonal close-packed Ti; body-centred cubic Ta; N₂ gas), so energies for different sites aren't for one equilibrium. A relaxation volume is by how much the defect would swell the crystal at a fixed shape (which the bulk modulus also assumes), from the cell's pressure. The strain energy is roughly what that swelling would take off the solution energy, and hasn't been taken off.", "known_errors": "These solution energies haven't been checked against measurements. In tests, a final mesh 1.6 times as dense moved 9 solution energies by 0.03 eV on average (0.9% of their size, and 0.06 eV at most). Cells of twice the size moved 15 solution energies by 0.05 eV on average (1.4% of their size, and 0.19 eV at most). VASP in our DFT code's place moved 9 solution energies by 0.01 eV on average (0.3% of their size, and 0.03 eV at most).", "host": {"name": "ordered TiTaN₂", "structure": "rock salt with its two metals in the γ-LiFeO₂ order, as a model of the random alloy", "space_group": "I4_1/amd (141)", "r²SCAN lattice constants, Å": [4.319, 4.319, 8.647], "r²SCAN bulk modulus, GPa": 322, "supercell": "128 sites, at least 12.22 Å from their images", "formation energy, eV per atom": {"r²SCAN": -1.5, "PBEsol": -1.53, "RPBE": -1.12, "optB86b-vdW": -1.53}, "r²SCAN mean Bader charges, e": {"Ti": 1.74, "Ta": 2.06, "N": -1.9}}, "sites": {"on the Ti site": {"solution energy, eV": {"against pure Ti": {"r²SCAN": 3.98, "PBEsol": 4.22, "RPBE": 3.93, "optB86b-vdW": 4.2}}, "agreement": "r²SCAN, PBEsol, RPBE and optB86b-vdW put it from 3.93 to 4.22 eV, a spread of 7% of r²SCAN's value.", "in r²SCAN": {"guest's nearest atoms' distances, Å": {"N": [2.07, 2.07, 2.1, 2.11, 2.11, 2.11]}, "guest's Bader charge, e": 1.72, "guest's Bader volume, Å³": 7.4, "guest's moment, μB": 0.0, "relaxation volume, Å³": 1.6, "those distances in the perfect crystal, Å": {"N": [2.14, 2.14, 2.16, 2.16, 2.16, 2.16]}, "guest's distance from the site, Å": 0.0, "largest move of a host atom, Å": 0.09, "strain energy of the fixed cell, eV": 0.0, "atoms around the guest (x y z from it, Å)": "N 0.00 -2.07 0.00; N 0.00 2.07 0.00; N 0.00 0.00 -2.10; N 0.00 0.00 2.11; N -2.11 0.00 0.01; N 2.11 0.00 0.01; Ti 2.18 0.00 -2.20; Ti -2.19 0.00 -2.20; Ti 0.00 2.21 2.19; Ti 0.00 -2.21 2.19; Ta 2.18 -2.23 0.03; Ta 2.18 2.23 0.03; Ta -2.18 -2.23 0.03; Ta -2.18 2.23 0.02; Ta 2.21 0.01 2.21; Ta -2.21 0.00 2.21; Ta 0.00 -2.21 -2.22; Ta 0.00 2.22 -2.22"}}, "on the Ta site": {"solution energy, eV": {"against pure Ta": {"r²SCAN": 2.38, "PBEsol": 2.73, "RPBE": 2.49, "optB86b-vdW": 2.68}}, "agreement": "r²SCAN, PBEsol, RPBE and optB86b-vdW put it from 2.38 to 2.73 eV, a spread of 15% of r²SCAN's value.", "in r²SCAN": {"guest's nearest atoms' distances, Å": {"N": [2.04, 2.04, 2.12, 2.13, 2.13, 2.13]}, "guest's Bader charge, e": 1.74, "guest's Bader volume, Å³": 7.4, "guest's moment, μB": 0.0, "relaxation volume, Å³": -1.2, "those distances in the perfect crystal, Å": {"N": [2.16, 2.16, 2.16, 2.16, 2.19, 2.19]}, "guest's distance from the site, Å": 0.01, "largest move of a host atom, Å": 0.12, "strain energy of the fixed cell, eV": 0.0, "atoms around the guest (x y z from it, Å)": "N 0.00 -2.04 0.01; N 0.00 2.04 0.01; N 0.00 0.00 -2.12; N -2.13 0.00 0.01; N 0.00 0.00 2.13; N 2.13 0.00 0.01; Ti 0.00 -2.24 -2.12; Ti 0.00 2.24 -2.11; Ti -2.15 -2.21 0.01; Ti 2.15 -2.21 0.01; Ti -2.15 2.21 0.01; Ti 2.15 2.22 0.01; Ti -2.17 0.00 2.19; Ti 2.17 0.00 2.20; Ta -2.18 0.00 -2.20; Ta 2.18 0.00 -2.20; Ta 0.00 -2.21 2.17; Ta 0.00 2.21 2.17"}}, "on the N site": {"solution energy, eV": {"against pure N": {"r²SCAN": 6.8, "PBEsol": 7.07, "RPBE": 6.16, "optB86b-vdW": 6.96}}, "agreement": "r²SCAN, PBEsol, RPBE and optB86b-vdW put it from 6.16 to 7.07 eV, a spread of 13% of r²SCAN's value.", "in r²SCAN": {"guest's nearest atoms' distances, Å": {"Ti": [2.31, 2.34, 2.35], "Ta": [2.38, 2.38, 2.42], "N": [2.95, 2.99]}, "guest's Bader charge, e": -1.2, "guest's Bader volume, Å³": 15.5, "guest's moment, μB": 0.0, "relaxation volume, Å³": 14.5, "those distances in the perfect crystal, Å": {"Ti": [2.14, 2.16, 2.16], "Ta": [2.16, 2.16, 2.19]}, "guest's distance from the site, Å": 0.11, "largest move of a host atom, Å": 0.3, "strain energy of the fixed cell, eV": 0.16, "atoms around the guest (x y z from it, Å)": "Ti 0.01 -0.17 2.30; Ti -0.01 2.33 -0.22; Ti 0.01 -2.34 -0.22; Ta 2.36 -0.05 -0.24; Ta -2.36 -0.10 -0.24; Ta -0.01 -0.01 -2.42; N 0.01 2.12 2.05; N -2.19 -0.01 2.04; N 2.20 -0.03 2.04; N -0.02 -2.26 1.99; N -2.18 2.13 -0.15; N 2.18 2.14 -0.14; N 2.19 -2.22 -0.12; N -2.18 -2.24 -0.12; N 0.01 2.16 -2.31; N 0.00 -2.24 -2.29; N 2.15 -0.03 -2.38; N -2.15 -0.04 -2.40"}}, "added, as an interstitial": {"solution energy, eV": {"r²SCAN": 9.03, "PBEsol": 9.57, "RPBE": 8.86, "optB86b-vdW": 9.3}, "agreement": "r²SCAN, PBEsol, RPBE and optB86b-vdW put it from 8.86 to 9.57 eV, a spread of 8% of r²SCAN's value.", "in r²SCAN": {"form": "The guest is on a site of N, 0.08 Å from its centre. Empty or shared site: N (3.0 Å from the guest). An atom of N lies off the sites, 1.81 Å from the guest. An atom of N (3.9 Å from the guest) lies off the sites, 1.85 Å from an atom of Ti.", "guest's nearest atoms' distances, Å": {"N": [1.81]}, "guest's Bader charge, e": -0.57, "guest's Bader volume, Å³": 13.6, "guest's moment, μB": 0.0, "relaxation volume, Å³": 24.9, "atoms around the guest (x y z from it, Å)": "N -0.01 -1.28 -1.28; Ta 0.00 2.36 0.16; Ta -0.02 0.01 2.40; Ti 2.40 0.05 0.25; Ti -2.40 0.12 0.25; Ti -0.02 0.29 -2.41; Ta -0.04 -2.45 0.35; N 2.20 0.06 -2.02; N -2.22 0.09 -2.02; N 2.17 -2.14 0.14; N -2.21 -2.12 0.16; N 2.17 2.19 0.12; N 0.00 2.28 -2.10; N -2.17 2.21 0.10; N -0.03 2.12 2.30; N 2.15 0.01 2.30; N -2.17 -0.02 2.29; N 0.01 -2.20 2.40; Ta 1.81 -2.09 -2.03; Ta -1.83 -2.09 -2.04", "strain energy of the fixed cell, eV": 0.48}}}, "run_times": ["r²SCAN relaxation of the perfect supercell, in our DFT code (128 atoms): 82 s on 16 vCPUs (AMD EPYC).", "r²SCAN single points at the full cutoff, on the fine mesh with a search for lower electronic states, and on the coarse mesh, in our DFT code (128 atoms): 733 s on 32 vCPUs (AMD EPYC).", "single points in PBEsol, RPBE, optB86b-vdW, in our DFT code (128 atoms): 118 s on 8 vCPUs (AMD EPYC).", "relaxations of a reference crystal or molecule in each functional, in our DFT code, 10 runs (1 to 8 atoms): 5 to 110 s each on 8 vCPUs (AMD EPYC).", "a search for single sites' forms with the learned potential PET-OMat-S 1.0, which only proposes structures, 3 runs (128 atoms): 83 to 132 s each on 4 vCPUs (AMD EPYC).", "r²SCAN relaxations of one site, in our DFT code, 3 runs (128 atoms): 165 to 268 s each on 8 vCPUs (AMD EPYC 9755, Intel Xeon 6975P-C).", "r²SCAN single points at the full cutoff, on the fine mesh with a search for lower electronic states, and on the coarse mesh, in our DFT code, 9 runs (128 to 129 atoms): 43 to 60 s each on one H100.", "single points in PBEsol, RPBE, optB86b-vdW, in our DFT code, 4 runs (128 to 129 atoms): 10 to 57 s each on one H100.", "a search for forms and paths with the learned potential PET-OMat-S 1.0, which only proposes structures (129 atoms): 2,044 s on 8 vCPUs (AMD EPYC).", "a stretch of the search for the lowest path, which is many r²SCAN relaxations and elastic bands, in our DFT code (129 atoms): 1,584 s on one H100."]}